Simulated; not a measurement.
{"series": "Adsorption of the compounds MF6 on Si₀.₅Ge₀.₅(100)-(2×1), with one Cl on each dimer atom", "what_changes": "the central atom M", "about": "These values are gathered from the members' own records, and the series may have further members that aren't given here. A pair of members is compared in the methods that have both. The methods disagree on it if two put it in opposite orders, each by more than any stated margin, and it's otherwise too close to tell if one is within that margin. Signs are counted likewise. A percentage is null where the mean size is within the margin. Agreement between methods doesn't show that they're right.", "quantities": [{"quantity": "adsorption energy, in eV", "methods_and_checks": ["Plane-wave PAW DFT, with one adsorbate in a periodic slab's cell. A learned potential proposed the poses, r²SCAN+rVV10 relaxed the best, and the other functionals took its lowest structure, which they relaxed again on metals and left as it was elsewhere, so another form may be lower in them. Each value is for the lowest structure found in which the adsorbate stays whole, counted from the clean slab and the free adsorbate, and is negative for binding. A member that reacted in every start, or in effect in its lowest structure, is missing. Reactions weren't searched for and no barrier was calculated, so a member with no remark on a lower product may be only metastable too. Members can also differ in their cell, as each one's coverage shows, and unlike surfaces in their slab's thickness and in how fully they're ended."], "members": [{"member": "SF6", "note": "0.8 per nm²; no bond to the surface; its class is unchecked against measurements", "r²SCAN+rVV10": -0.2, "rev-vdW-DF2": -0.14, "RPBE-D3": -0.12, "HSE06-D3": -0.16, "ωB97M-V": -0.19}, {"member": "MoF6", "note": "0.8 per nm²; no bond to the surface; its class is unchecked against measurements; its own record has a doubt", "r²SCAN+rVV10": -0.29, "rev-vdW-DF2": -0.19, "RPBE-D3": -0.2, "HSE06-D3": -0.28}, {"member": "WF6", "note": "0.8 per nm²; no bond to the surface; its class is unchecked against measurements", "r²SCAN+rVV10": -0.28, "rev-vdW-DF2": -0.17, "RPBE-D3": -0.17, "HSE06-D3": -0.28, "ωB97M-V": -0.28}], "agreement": {"margin": 0.05, "all methods": {"on_each_member's_sign": {"agree": 3, "disagree": 0}, "on_each_pair's_order": {"agree": 0, "disagree": 0, "too_close_to_tell": 3}}, "rev-vdW-DF2 against r²SCAN+rVV10": {"on_each_member's_sign": {"agree": 3, "disagree": 0}, "on_each_pair's_order": {"agree": 0, "disagree": 0, "too_close_to_tell": 3}, "mean_difference": 0.09, "mean_absolute_difference_as_percent_of_the_mean_size": 35.1, "mean_absolute_difference_in_changes_between_members_as_percent_of_their_mean_size": 55.6}, "RPBE-D3 against r²SCAN+rVV10": {"on_each_member's_sign": {"agree": 3, "disagree": 0}, "on_each_pair's_order": {"agree": 1, "disagree": 0, "too_close_to_tell": 2}, "mean_difference": 0.0933, "mean_absolute_difference_as_percent_of_the_mean_size": 36.4, "mean_absolute_difference_in_changes_between_members_as_percent_of_their_mean_size": 33.3}, "HSE06-D3 against r²SCAN+rVV10": {"on_each_member's_sign": {"agree": 3, "disagree": 0}, "on_each_pair's_order": {"agree": 2, "disagree": 0, "too_close_to_tell": 1}, "mean_difference": 0.0167, "mean_absolute_difference_as_percent_of_the_mean_size": 6.5, "mean_absolute_difference_in_changes_between_members_as_percent_of_their_mean_size": 44.4}, "ωB97M-V against r²SCAN+rVV10": {"on_each_member's_sign": {"agree": 2, "disagree": 0}, "on_each_pair's_order": {"agree": 1, "disagree": 0}, "mean_difference": 0.005, "mean_absolute_difference_as_percent_of_the_mean_size": 2.1, "mean_absolute_difference_in_changes_between_members_as_percent_of_their_mean_size": 12.5}}}]}